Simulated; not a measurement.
{"formula": "Na3Gd(PO4)2", "space_group": "P-1", "property": "orbital make-up of the electronic states", "method": {"name": "r²SCAN, with Löwdin's projections of the states", "program": "our DFT code", "known_error": "In our tests on 61 crystals, our DFT code and VASP agreed within 0.05 eV on a centre and 1 point on a share nine times in ten, but another choice of orbitals often changes a share by 10 to 60% of itself, and typically moves a centre by 0.1 eV, or by 0.3 for an early metal's d and 0.7 for a metal's p."}, "notes": ["Our DFT code projects the states on free atoms' orbitals, made orthogonal by Löwdin's method, and our own script averages over energy, so counts and shares are approximate.", "A shell's centre is the mean energy of the middle 80% of its filled states, over all its element's atoms, and its marks are the means around their 10% and 90% points. Its count includes its share of the bonds, so a formally empty shell has one too.", "What a shell has below the lowest energy that is counted, as in the 2s bands of N, O and F, is left out, so its count can be short.", "r²SCAN puts Gd's filled 4f states about 3 eV too high, and its empty ones too low.", "Energies are from the valence-band top, and states are counted down to −12 eV. A shell may have gaps between its marks, so its centre is a mean and needn't be a level. Weight in a distant band can pull a mark far out, and the centre too.", "The shares of the highest filled and the lowest empty state are means over any states that are degenerate with them. Those within 0.3 eV can differ, since a flatter band nearby can outweigh that state.", "The rest of the states lies in shells that aren't named, such as most elements' outer s, or in no orbital, as between the atoms. Most metals' empty p shells aren't projected on, so their neighbours' counts and shares take in part of that weight.", "The d shell of Gd is wide enough to take in part of the neighbours' states, so its weight in the filled states can be too high.", "These states are calculated without spin–orbit coupling, which would split Gd 4f.", "The remaining notes are on the crystal's structure and ground state.", "The gap in r²SCAN is typically 20 to 30% too narrow, by our tests.", "r²SCAN can choose the wrong magnetic order, or give one to a crystal that really has none."], "caution": "The crystal's structure or ground state is in some doubt; see the notes after the results.", "values": {"filled_shells": {"Gd 5d": {"electrons_per_atom": 1.1, "centre_eV": -3.35, "lower_mark_eV": -6.0, "upper_mark_eV": -0.9}, "Gd 4f": {"electrons_per_atom": 7.1, "centre_eV": -2.47, "lower_mark_eV": -2.8, "upper_mark_eV": -2.0}, "P 3p": {"electrons_per_atom": 1.1, "centre_eV": -4.82, "lower_mark_eV": -5.4, "upper_mark_eV": -3.1}, "O 2p": {"electrons_per_atom": 5.0, "centre_eV": -2.48, "lower_mark_eV": -5.5, "upper_mark_eV": -0.4}}, "shares_within_0.3_eV_of_the_valence_band_top_percent": {"O 2p": 97, "Gd 4f": 1, "Gd 5d": 1, "the rest": 2}, "shares_within_0.3_eV_of_the_conduction_band_bottom_percent": {"Gd 4f": 98, "O 2p": 1, "the rest": 1}, "shares_of_the_highest_filled_state_percent": {"O 2p": 98, "Gd 4f": 1, "the rest": 1}, "shares_of_the_lowest_empty_state_percent": {"Gd 4f": 98, "the rest": 1}, "other_spins_edge_below_the_valence_band_top_eV": 0.04, "other_spins_edge_above_the_conduction_band_bottom_eV": 0.93, "top_and_bottom_have_opposite_spins": true}, "structure": {"cell": {"a": 5.32, "b": 6.918, "c": 9.237, "alpha": 91.86, "beta": 94.63, "gamma": 91.11}, "sites": [["Na", "2i", 0.2239, 0.243, 0.4074], ["Na", "2i", 0.2408, 0.0059, 0.7199], ["Na", "2i", 0.2538, 0.8498, 0.1016], ["Gd", "2i", 0.2704, 0.5228, 0.7843], ["P", "2i", 0.2372, 0.2899, 0.064], ["P", "2i", 0.2718, 0.7276, 0.4163], ["O", "2i", 0.005, 0.2321, 0.143], ["O", "2i", 0.0976, 0.558, 0.3574], ["O", "2i", 0.1668, 0.9196, 0.3659], ["O", "2i", 0.1942, 0.2287, 0.9017], ["O", "2i", 0.288, 0.5105, 0.0719], ["O", "2i", 0.3039, 0.7248, 0.5848], ["O", "2i", 0.461, 0.2958, 0.6396], ["O", "2i", 0.4723, 0.191, 0.1332]], "relaxed_in": "r²SCAN", "starting_structure": "a guess, made by putting other elements into another crystal's structure, and relaxing or resizing it with learned potentials"}, "ground_state": {"method": "r²SCAN", "program": "our DFT code", "energy_above_hull_meV_per_atom": 0, "magnetic_order": "ferromagnetic", "kind_of_order_is_decided_in_this_method": false}, "notes_on_the_results": {"notes": ["The remaining notes are on the crystal's structure and ground state.", "The crystal's relaxation began in space group P1 with 28 atoms in the primitive cell, and ended within 0.03 Å of the higher symmetry of space group P-1.", "The magnetic order is undecided, since the lowest states are too close to rank with confidence."]}, "run_times": {"this_property": ["Our DFT code, r²SCAN single point with density of states (28 atoms, 60 k-points, 528-point k-mesh for the density of states, spin-polarised): 4.2 min on 16 vCPUs (Intel Xeon)."]}}